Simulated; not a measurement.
{"formula": "YRhPt4", "space_group": "Cmmm", "property": "electric field gradients and quadrupole couplings", "method": {"name": "r²SCAN", "program": "dft", "known_error": "These runs use's own PAW data, which differ from the ground state's."}, "notes": ["The gradients are for atoms at rest. Vzz is the tensor's principal value of largest size. A site's number counts its element's sites in the structure's order.", "Spin–orbit coupling is left out, which can move the gradients at and beside Pt. In our tests it moved some heavy elements' by next to nothing, and Bi's in Bi₂Se₃ by over half."], "caution": "Some of these results are doubtful; see the notes after them.", "structure": {"cell": {"a": 5.306, "b": 9.091, "c": 4.408}, "sites": [["Y", "2a", 0, 0, 0], ["Pt", "4f", 0.25, 0.25, 0.5], ["Pt", "4i", 0, 0.3367, 0], ["Rh", "2c", 0.5, 0, 0.5]], "relaxed_in": "r²SCAN", "starting_structure": "a guess, made by putting other elements into a known structure and scaling its cell"}, "values": {"sites": {"Y": {"Vzz_1e21_V_per_m2": 9.99, "asymmetry": 0.16}, "Pt1": {"Vzz_1e21_V_per_m2": 15.1, "asymmetry": 0.81, "Vzz_axis": "at 57° to its shortest bond (to Rh)"}, "Pt2": {"Vzz_1e21_V_per_m2": -10.6, "asymmetry": 0.18, "Vzz_axis": "along c"}, "Rh": {"Vzz_1e21_V_per_m2": -0.64, "asymmetry": 0.36}}}, "ground_state": {"method": "r²SCAN", "program": "dft", "energy_above_hull_meV_per_atom": 29, "magnetic_order": "none"}, "notes_on_the_results": {"notes": ["By Löwdin's projections in the DFT code, Pt1's d orbitals hold 8.92 electrons, and dxy + dx²−y² − (dxz + dyz)/2 − dz² is −0.19, with z along the axis of Vzz; Pt2's d orbitals hold 8.98 electrons, and dxy + dx²−y² − (dxz + dyz)/2 − dz² is +0.24, with z along the axis of Vzz. These counts move charge from anions to cations, so they compare only between sites with like neighbours, and to about 0.03 electron. A positive imbalance makes Vzz more positive, but uneven p orbitals, which aren't counted, often outweigh it.", "The gradient at Pt1 and Pt2 is what is left of large parts that cancel.", "At Y and Rh, a coarser mesh of k-points may change the gradient by up to a quarter, or by 0.04 × 10²¹ V/m² where it is small.", "We haven't compared a gradient at Pt1 and Pt2 with measurement, so the known error doesn't cover it.", "Where the asymmetry is near 1, Vzz's sign and axis say little."]}, "run_times": {"this_property": ["r²SCAN single point with electric field gradients (6 atoms, 4,096 k-points): 73 s on 4 vCPUs (Intel Xeon).", "r²SCAN single point with electric field gradients on a coarser k-mesh as a check (6 atoms, 1,728 k-points): 58 s on 4 vCPUs (Intel Xeon).", "r²SCAN single point (6 atoms, 864 k-points): 24 s on 4 vCPUs (AMD EPYC).", "Together these used 10 vCPU-minutes."]}}